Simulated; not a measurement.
{"series": "Pairs of Si on a site of As with a defect on a site of Ga in zinc-blende GaAs, at the charge 0", "what_changes": "the partner", "about": "These values are gathered from the members' own records, and the series may have further members that aren't given here. A pair of members is compared in the methods that have both. The methods disagree on it if two put it in opposite orders, each by more than any stated margin, and it's otherwise too close to tell if one is within that margin. Signs are counted likewise. A percentage is null where the mean size is within the margin. Agreement between methods doesn't show that they're right.", "quantities": [{"quantity": "the relaxation volume, in Å³", "methods_and_checks": ["Plane-wave PAW DFT, from supercells' stresses, with each method on its own lattice. Against measurements, and as a share of their mean size, HSE06 missed the volumes of 12 dopants in Si, Ge, GaAs and diamond by 20% on average, the pressure shifts of 16 levels in Si, Ge, GaAs and InP by 19%, and the traceless dipoles of 6 defects in Si and diamond by 26%, with every clear sign right. Most of those levels' shifts are largely the band's own. No other host was checked, and so no oxide or nitride."], "members": [{"member": "Si on a site of Ga", "HSE06": -5.3, "DD-r²SCAN": -4.7, "r²SCAN": -4.8}, {"member": "Sn on a site of Ga", "HSE06": 9.3, "DD-r²SCAN": 9.7, "r²SCAN": 9.8}], "agreement": {"margin": 0.7, "all methods": {"on_each_member's_sign": {"agree": 2, "disagree": 0}, "on_each_pair's_order": {"agree": 1, "disagree": 0}}, "DD-r²SCAN against HSE06": {"on_each_member's_sign": {"agree": 2, "disagree": 0}, "on_each_pair's_order": {"agree": 1, "disagree": 0}, "mean_difference": 0.5, "mean_absolute_difference_as_percent_of_the_mean_size": 6.8, "mean_absolute_difference_in_changes_between_members_as_percent_of_their_mean_size": 1.4}, "r²SCAN against HSE06": {"on_each_member's_sign": {"agree": 2, "disagree": 0}, "on_each_pair's_order": {"agree": 1, "disagree": 0}, "mean_difference": 0.5, "mean_absolute_difference_as_percent_of_the_mean_size": 6.8, "mean_absolute_difference_in_changes_between_members_as_percent_of_their_mean_size": 0.0}}}]}